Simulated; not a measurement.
{"material": "Fm-3m PbSe(100) on P4₁2₁2 SiO₂(001)", "family": "junctions of semiconductors and insulators", "design": {"substrate": "SiO2 P4_12_12", "film": "PbSe", "fit": 1}, "method": "One abrupt interface between two stoichiometric slabs in vacuum, at 0 K, with the film strained to the substrate. Indices are on the axes of each space group's standard setting. Each crystal was relaxed beforehand in r²SCAN+rVV10 in VASP. The learned potential PET-MAD ranked its faces and endings, and with D3 chose the arrangement, and but for magnetic metals and some other magnets set the film's thinning and inner displacements and each slab's far face, which DFT holds as they are. r²SCAN+rVV10 in our DFT code (PAW, 480 eV, dipole correction) relaxed up to 6 Å on each side of the interface, and the same atoms of each slab alone, for up to three pairs of endings. The values are those of the pair with the highest work of separation less the cost of its two cuts, which is the potential's less what the bare slabs gain in DFT. Band edges are those of the unstrained bulk crystals in HSE06, plus any spin–orbit shift, lined up by the atoms' potentials in each slab's middle, and followed to the interface along any field there. The spin–orbit shifts of PbSe are HSE06's own, on that build. They're how far the whole zone's edges move, against the mean potential, when the coupling is turned on.", "check_against_measurements": {"summary": "The valence offsets were compared with published measurements on 103 pairs, whatever face was measured, and the conduction offsets on 40, many of them derived from measured gaps. They were 0.91 and 0.93 eV off (root mean square). Half of the valence offsets were within 0.38 eV, but 19 missed by over 1 eV, and the worst by 3.9 eV. Sorted afterwards, those with a face that is said to be made neutral by a partly filled plane, or with a warning of a field, did no better than predicting no change, and those with a gap of over 6 eV were about 1.2 eV off. The work and the dipole are unchecked. About a fifth of the library was added after this comparison: most of its magnets, ordered alloys and semimetals, every crystal of over 24 atoms, and those with Pr, Nd or a noble gas.", "properties": {"valence offset": {"bar": "missed, with a mean error in a change of 0.92 eV, against a bar of 0.35 and 1.76 for predicting no change", "least_change_taken_as_resolved": "0.95 eV"}, "conduction offset": {"bar": "missed, with a mean error in a change of 0.70 eV, against a bar of 0.35 and 1.42 for predicting no change", "least_change_taken_as_resolved": "0.95 eV"}}}, "known_limit": "Our DFT code often warns that a k-mesh, which is shifted off Γ, lacks the crystal's symmetry. For 107 bulk crystals with that warning, the HSE06 gaps were within 0.1 eV of VASP's. Its effect on the slabs is untested.", "warnings": ["Nothing tests how far the two crystals would react in time, or whether this interface could be grown. Other faces, endings or oxygen contents can give very different values."], "caution": "Some of these results are doubtful; see the notes after them.", "substrate": {"formula": "SiO2", "space_group": "P4_12_12", "lattice_lengths_A": [4.954, 4.954, 6.855], "face": "(001)", "cells_in_the_ending": 1, "outer_planes_before_relaxing": "O, Si at 0.4 Å, O at 0.9 Å, O at 1.7 Å", "on_the_relaxed_bare_face": "each element's outermost atom lies at a depth of 0.0 Å for O and 1.4 Å for Si", "hse06_gap_eV": 7.56, "r2scan_rvv10_gap_without_spin_orbit_coupling_eV": 6.27, "spin_orbit_coupling_included": false, "bare_ionisation_energy_eV": null, "bare_electron_affinity_eV": null}, "film": {"formula": "PbSe", "space_group": "Fm-3m", "lattice_lengths_A": [6.145, 6.145, 6.145], "face": "(100)", "cells_in_the_ending": 1, "outer_planes_before_relaxing": "PbSe, PbSe at 3.1 Å", "on_the_relaxed_bare_face": "each element's outermost atom lies at a depth of 0.0 Å for Se and 0.1 Å for Pb", "note": "The lattice lengths are the unstrained crystal's, and the bare levels the strained film's.", "hse06_gap_eV": 0.15, "r2scan_rvv10_gap_without_spin_orbit_coupling_eV": 0.57, "spin_orbit_coupling_included": true, "bare_ionisation_energy_eV": 4.6, "bare_electron_affinity_eV": 4.44}, "fit": "5 cells of PbSe(100) on 4 of SiO₂(001), with [031] along [100], in 98.2 Å² and 212 atoms; the film is strained by +2.0% and +2.0% in the plane and −0.4% along its normal", "values": {"valence_offset_eV": 3.9, "conduction_offset_eV": -3.5, "work_of_separation_J_per_m2": null, "shortest_distance_across_A": 2.25, "interface_dipole_eV": null, "alignment": "straddling (type I), with the lower conduction edge in PbSe and the higher valence edge in PbSe"}, "standard_errors": {"work_of_separation_J_per_m2": null, "valence_offset_eV": 0.03, "conduction_offset_eV": 0.03, "interface_dipole_eV": null}, "definitions": {"valence_offset_eV": "The film's valence edge less the substrate's.", "conduction_offset_eV": "The film's conduction edge less the substrate's.", "work_of_separation_J_per_m2": "The energy to part the interface into two relaxed slabs, with the film still strained.", "shortest_distance_across_A": "The shortest distance between an atom of the substrate and one of the film.", "interface_dipole_eV": "How far joining raises the film's levels against the substrate's, from where a common vacuum level puts them.", "standard_errors": "Rough allowances for tied endings, a field in a slab, charge in r²SCAN's bands or a semimetal's gap on the k-mesh. They aren't statistical, and leave out the method's own error."}, "search": ["SiO₂ ends, before relaxing and in one cell of its face, in O, Si at 0.4 Å, O at 0.9 Å, O at 1.7 Å", "PbSe ends, before relaxing and in one cell of its face, in PbSe, PbSe at 3.1 Å"], "other_endings": null, "bonding": "shortest distance across 2.25 Å (Se–Si, the film's atom first); contacts within 1.17 times their covalent radii and 0.7 Å of both atoms' shortest: Se–Si 2.0 per nm² at 2.25–2.26 Å, Pb–O 4.1 per nm² at 2.30–2.45 Å", "structure": {"cell_A": [[9.907, 0.0, 0.0], [0.0, 9.907, 0.0], [0.0, 0.0, 56.0]], "symbols": "O Si O O Si O O Si O O Si O O Si O O Si O O Si O O Si O O Si O O Si O O Si O O Si O O Si O O Si O O Si O O Si O O Si O O Si O O Si O O Si O O Si O O Si O O Si O O Si O O Si O O Si O O Si O O Si O O Si O O Si O O Si O O Si O O Si O O Si O O Si O O Si O O Si O O Si O O Si O O Si O O Si O O Si O O Si O O Si O Pb Se Pb Se Pb Se Pb Se Pb Se Pb Se Pb Se Pb Se Pb Se Pb Se Pb Se Pb Se Pb Se Pb Se Pb Se Pb Se Pb Se Pb Se Pb Se Pb Se Pb Se Pb Se Pb Se Pb Se Pb Se Pb Se Pb Se Pb Se Pb Se Pb Se Pb Se Pb Se Pb Se Pb Se Pb Se Pb Se Pb Se Pb Se Pb Se Pb Se", "substrate_atoms": 132, "positions_from_the_learned_potential_A": [[4.17, 1.31, 6.93], [0.48, 0.94, 7.67], [1.1, 4.43, 7.84], [1.34, 1.92, 8.61], [1.53, 3.46, 9.06], [3.06, 3.67, 9.49], [0.59, 3.77, 10.34], [4.0, 3.99, 10.77], [3.79, 0.58, 11.21], [3.65, 3.05, 12.03], [3.44, 1.51, 12.48], [1.91, 1.3, 12.93], [4.38, 1.17, 13.74], [0.96, 0.96, 14.19], [1.17, 4.38, 14.64], [1.3, 1.91, 15.46], [1.51, 3.44, 15.9], [3.05, 3.65, 16.35], [0.57, 3.78, 17.17], [3.99, 3.99, 17.62], [3.78, 0.57, 18.07], [3.65, 3.05, 18.88], [3.44, 1.51, 19.33], [1.88, 1.32, 19.69], [4.36, 1.13, 20.6], [0.96, 0.92, 20.93], [1.2, 4.41, 21.58], [1.33, 1.82, 22.2], [1.52, 3.34, 22.72], [3.04, 3.46, 23.22], [0.5, 3.5, 23.97], [3.94, 2.75, 24.37], [3.9, 1.12, 24.19], [4.17, 6.26, 6.93], [0.48, 5.9, 7.67], [1.1, 9.39, 7.84], [1.34, 6.87, 8.61], [1.53, 8.41, 9.06], [3.06, 8.62, 9.49], [0.59, 8.73, 10.34], [4.0, 8.94, 10.77], [3.79, 5.53, 11.21], [3.65, 8.0, 12.03], [3.44, 6.47, 12.48], [1.91, 6.26, 12.93], [4.38, 6.13, 13.74], [0.96, 5.92, 14.19], [1.17, 9.34, 14.64], [1.3, 6.86, 15.46], [1.51, 8.39, 15.9], [3.05, 8.6, 16.35], [0.57, 8.73, 17.17], [3.99, 8.94, 17.62], [3.78, 5.52, 18.07], [3.65, 8.0, 18.88], [3.44, 6.47, 19.33], [1.93, 6.25, 19.84], [4.4, 6.21, 20.62], [0.97, 5.94, 21.1], [1.18, 9.27, 21.31], [1.26, 6.91, 22.38], [1.5, 8.48, 22.68], [3.02, 8.74, 23.15], [0.56, 9.04, 23.88], [3.96, 9.41, 24.29], [3.36, 3.08, 25.82], [9.12, 1.31, 6.93], [5.43, 0.94, 7.67], [6.06, 4.43, 7.84], [6.3, 1.92, 8.61], [6.48, 3.46, 9.06], [8.02, 3.67, 9.49], [5.54, 3.77, 10.34], [8.95, 3.99, 10.77], [8.74, 0.58, 11.21], [8.6, 3.05, 12.03], [8.39, 1.51, 12.48], [6.86, 1.3, 12.93], [9.34, 1.17, 13.74], [5.92, 0.96, 14.19], [6.13, 4.38, 14.64], [6.26, 1.91, 15.46], [6.47, 3.44, 15.9], [8.0, 3.65, 16.35], [5.52, 3.78, 17.17], [8.94, 3.99, 17.62], [8.73, 0.57, 18.07], [8.6, 3.05, 18.88], [8.39, 1.51, 19.33], [6.84, 1.3, 19.71], [9.3, 1.15, 20.61], [5.92, 0.95, 20.98], [5.98, 4.47, 21.71], [6.27, 1.91, 22.22], [6.38, 3.39, 22.82], [7.92, 3.64, 23.24], [5.43, 3.37, 24.15], [8.92, 2.91, 24.27], [8.87, 1.3, 24.04], [9.12, 6.26, 6.93], [5.43, 5.9, 7.67], [6.06, 9.39, 7.84], [6.3, 6.87, 8.61], [6.48, 8.41, 9.06], [8.02, 8.62, 9.49], [5.54, 8.73, 10.34], [8.95, 8.94, 10.77], [8.74, 5.53, 11.21], [8.6, 8.0, 12.03], [8.39, 6.47, 12.48], [6.86, 6.26, 12.93], [9.34, 6.13, 13.74], [5.92, 5.92, 14.19], [6.13, 9.34, 14.64], [6.26, 6.86, 15.46], [6.47, 8.39, 15.9], [8.0, 8.6, 16.35], [5.52, 8.73, 17.17], [8.94, 8.94, 17.62], [8.73, 5.52, 18.07], [8.6, 8.0, 18.88], [8.39, 6.47, 19.33], [6.89, 6.21, 19.88], [9.36, 6.14, 20.6], [5.91, 5.98, 21.14], [6.21, 9.35, 21.48], [6.31, 6.95, 22.39], [6.49, 8.49, 22.82], [7.95, 8.77, 23.47], [5.47, 8.9, 24.02], [9.02, 9.62, 24.32], [8.53, 3.38, 25.75], [1.24, 3.97, 49.04], [2.25, 1.01, 49.07], [2.24, 1.0, 46.19], [1.25, 3.97, 46.18], [1.25, 3.96, 42.98], [2.24, 0.99, 42.98], [2.24, 0.99, 39.92], [1.25, 3.96, 39.92], [1.25, 3.96, 36.85], [2.24, 0.99, 36.85], [2.24, 0.99, 33.79], [1.25, 3.96, 33.79], [1.2, 4.07, 30.71], [2.21, 0.96, 30.7], [2.66, 1.37, 27.34], [1.03, 4.13, 27.88], [3.22, 7.94, 49.04], [4.23, 4.97, 49.07], [4.22, 4.96, 46.19], [3.23, 7.94, 46.18], [3.23, 7.93, 42.98], [4.22, 4.95, 42.98], [4.22, 4.95, 39.92], [3.23, 7.93, 39.92], [3.23, 7.93, 36.85], [4.22, 4.95, 36.85], [4.22, 4.95, 33.79], [3.23, 7.93, 33.79], [3.17, 7.96, 30.85], [4.22, 4.94, 30.67], [4.22, 4.64, 27.45], [3.36, 8.6, 26.32], [7.18, 5.96, 49.04], [8.19, 2.99, 49.07], [8.19, 2.98, 46.19], [7.19, 5.96, 46.18], [7.19, 5.95, 42.98], [8.18, 2.97, 42.98], [8.18, 2.97, 39.92], [7.19, 5.95, 39.92], [7.19, 5.95, 36.85], [8.18, 2.97, 36.85], [8.18, 2.97, 33.79], [7.19, 5.95, 33.79], [7.18, 5.9, 30.64], [8.16, 2.97, 30.86], [8.48, 2.28, 27.74], [7.01, 5.88, 27.68], [9.17, 0.01, 49.04], [0.27, 6.95, 49.07], [0.26, 6.94, 46.19], [9.17, 0.01, 46.18], [9.17, 0.0, 42.98], [0.26, 6.94, 42.98], [0.26, 6.94, 39.92], [9.17, 0.0, 39.92], [9.17, 0.0, 36.85], [0.26, 6.94, 36.85], [0.26, 6.94, 33.79], [9.17, 0.0, 33.79], [9.25, 9.84, 30.89], [0.26, 6.99, 30.84], [9.35, 5.64, 26.13], [8.99, 9.35, 26.58], [5.2, 1.99, 49.04], [6.21, 8.93, 49.07], [6.2, 8.93, 46.19], [5.21, 1.99, 46.18], [5.21, 1.98, 42.98], [6.2, 8.92, 42.98], [6.2, 8.92, 39.92], [5.21, 1.98, 39.92], [5.21, 1.98, 36.85], [6.2, 8.92, 36.85], [6.2, 8.92, 33.79], [5.21, 1.98, 33.79], [5.23, 2.01, 30.73], [6.21, 8.9, 30.69], [6.19, 8.7, 27.58], [5.43, 2.04, 27.86]], "relaxed_positions_A": [[4.17, 1.31, 6.93], [0.48, 0.94, 7.67], [1.1, 4.43, 7.84], [1.34, 1.92, 8.61], [1.53, 3.46, 9.06], [3.06, 3.67, 9.49], [0.59, 3.77, 10.34], [4.0, 3.99, 10.77], [3.79, 0.58, 11.21], [3.65, 3.05, 12.03], [3.44, 1.51, 12.48], [1.91, 1.3, 12.93], [4.38, 1.17, 13.74], [0.96, 0.96, 14.19], [1.17, 4.38, 14.64], [1.3, 1.91, 15.46], [1.51, 3.44, 15.9], [3.05, 3.65, 16.35], [0.57, 3.78, 17.17], [3.99, 3.99, 17.62], [3.78, 0.57, 18.07], [3.65, 3.05, 18.88], [3.44, 1.51, 19.33], [1.87, 1.32, 19.67], [4.36, 1.13, 20.6], [0.96, 0.91, 20.93], [1.2, 4.41, 21.57], [1.35, 1.82, 22.19], [1.53, 3.33, 22.73], [3.06, 3.47, 23.2], [0.51, 3.49, 23.97], [3.94, 2.74, 24.36], [3.93, 1.12, 24.13], [4.17, 6.26, 6.93], [0.48, 5.9, 7.67], [1.1, 9.39, 7.84], [1.34, 6.87, 8.61], [1.53, 8.41, 9.06], [3.06, 8.62, 9.49], [0.59, 8.73, 10.34], [4.0, 8.94, 10.77], [3.79, 5.53, 11.21], [3.65, 8.0, 12.03], [3.44, 6.47, 12.48], [1.91, 6.26, 12.93], [4.38, 6.13, 13.74], [0.96, 5.92, 14.19], [1.17, 9.34, 14.64], [1.3, 6.86, 15.46], [1.51, 8.39, 15.9], [3.05, 8.6, 16.35], [0.57, 8.73, 17.17], [3.99, 8.94, 17.62], [3.78, 5.52, 18.07], [3.65, 8.0, 18.88], [3.44, 6.47, 19.33], [1.93, 6.25, 19.83], [4.41, 6.2, 20.61], [0.97, 5.94, 21.1], [1.19, 9.27, 21.3], [1.27, 6.91, 22.37], [1.5, 8.49, 22.68], [3.03, 8.75, 23.12], [0.55, 9.05, 23.86], [3.95, 9.41, 24.28], [3.35, 3.07, 25.8], [9.12, 1.31, 6.93], [5.43, 0.94, 7.67], [6.06, 4.43, 7.84], [6.3, 1.92, 8.61], [6.48, 3.46, 9.06], [8.02, 3.67, 9.49], [5.54, 3.77, 10.34], [8.95, 3.99, 10.77], [8.74, 0.58, 11.21], [8.6, 3.05, 12.03], [8.39, 1.51, 12.48], [6.86, 1.3, 12.93], [9.34, 1.17, 13.74], [5.92, 0.96, 14.19], [6.13, 4.38, 14.64], [6.26, 1.91, 15.46], [6.47, 3.44, 15.9], [8.0, 3.65, 16.35], [5.52, 3.78, 17.17], [8.94, 3.99, 17.62], [8.73, 0.57, 18.07], [8.6, 3.05, 18.88], [8.39, 1.51, 19.33], [6.84, 1.3, 19.7], [9.31, 1.15, 20.6], [5.92, 0.94, 20.98], [6.0, 4.47, 21.69], [6.28, 1.91, 22.21], [6.39, 3.39, 22.82], [7.93, 3.64, 23.22], [5.43, 3.38, 24.13], [8.93, 2.91, 24.28], [8.87, 1.3, 24.05], [9.12, 6.26, 6.93], [5.43, 5.9, 7.67], [6.06, 9.39, 7.84], [6.3, 6.87, 8.61], [6.48, 8.41, 9.06], [8.02, 8.62, 9.49], [5.54, 8.73, 10.34], [8.95, 8.94, 10.77], [8.74, 5.53, 11.21], [8.6, 8.0, 12.03], [8.39, 6.47, 12.48], [6.86, 6.26, 12.93], [9.34, 6.13, 13.74], [5.92, 5.92, 14.19], [6.13, 9.34, 14.64], [6.26, 6.86, 15.46], [6.47, 8.39, 15.9], [8.0, 8.6, 16.35], [5.52, 8.73, 17.17], [8.94, 8.94, 17.62], [8.73, 5.52, 18.07], [8.6, 8.0, 18.88], [8.39, 6.47, 19.33], [6.89, 6.22, 19.86], [9.36, 6.13, 20.59], [5.92, 5.98, 21.14], [6.21, 9.34, 21.47], [6.32, 6.95, 22.38], [6.49, 8.5, 22.82], [7.95, 8.78, 23.45], [5.46, 8.89, 24.01], [9.02, 9.62, 24.35], [8.53, 3.4, 25.75], [1.23, 3.97, 49.0], [2.24, 1.01, 49.03], [2.23, 1.0, 46.15], [1.24, 3.97, 46.14], [1.24, 3.96, 42.94], [2.23, 0.99, 42.94], [2.23, 0.99, 39.87], [1.24, 3.96, 39.87], [1.24, 3.96, 36.81], [2.23, 0.99, 36.81], [2.23, 0.99, 33.75], [1.24, 3.96, 33.75], [1.23, 4.05, 30.71], [2.19, 0.96, 30.63], [2.63, 1.41, 27.34], [1.04, 4.13, 27.84], [3.21, 7.94, 49.0], [4.22, 4.97, 49.03], [4.21, 4.96, 46.15], [3.22, 7.94, 46.14], [3.22, 7.93, 42.94], [4.21, 4.95, 42.94], [4.21, 4.95, 39.87], [3.22, 7.93, 39.87], [3.22, 7.93, 36.81], [4.21, 4.95, 36.81], [4.21, 4.95, 33.75], [3.22, 7.93, 33.75], [3.17, 7.92, 30.82], [4.19, 4.97, 30.62], [4.26, 4.62, 27.46], [3.33, 8.61, 26.29], [7.18, 5.95, 49.0], [8.18, 2.99, 49.03], [8.18, 2.98, 46.15], [7.18, 5.95, 46.14], [7.18, 5.94, 42.94], [8.17, 2.97, 42.94], [8.17, 2.97, 39.87], [7.18, 5.94, 39.87], [7.18, 5.94, 36.81], [8.17, 2.97, 36.81], [8.17, 2.97, 33.75], [7.18, 5.94, 33.75], [7.22, 5.9, 30.63], [8.14, 3.0, 30.79], [8.48, 2.33, 27.78], [7.01, 5.87, 27.65], [9.16, 0.01, 49.0], [0.26, 6.95, 49.03], [0.25, 6.94, 46.15], [9.17, 0.01, 46.14], [9.16, 0.0, 42.94], [0.25, 6.94, 42.94], [0.25, 6.94, 39.87], [9.16, 0.0, 39.87], [9.16, 0.0, 36.81], [0.25, 6.94, 36.81], [0.25, 6.94, 33.75], [9.16, 0.0, 33.75], [9.27, 9.81, 30.85], [0.25, 6.99, 30.75], [9.35, 5.63, 26.12], [8.99, 9.33, 26.59], [5.19, 1.99, 49.0], [6.2, 8.93, 49.03], [6.2, 8.93, 46.15], [5.2, 1.99, 46.14], [5.2, 1.98, 42.94], [6.19, 8.92, 42.94], [6.19, 8.92, 39.87], [5.2, 1.98, 39.87], [5.2, 1.98, 36.81], [6.19, 8.92, 36.81], [6.19, 8.92, 33.75], [5.2, 1.98, 33.75], [5.25, 1.98, 30.71], [6.17, 8.9, 30.59], [6.18, 8.7, 27.56], [5.43, 2.02, 27.81]], "largest_force_eV_per_A": 0.064}, "notes_on_the_results": {"warnings": ["Alone, the slab of SiO₂ has states deep in its gap, as a face that isn't fully reconstructed does. Its bare levels, the dipole and the work may therefore be far from a real surface's, and so may the line-up where the crystals hardly bond.", "Spin–orbit coupling may close or invert PbSe's gap, so its edges may be out by a few tenths of an eV.", "The joined cell has rearranged, moving an atom of O in SiO₂ by 2.6 Å and an atom of Pb in PbSe by 2.1 Å, and another search could end elsewhere.", "The crystals have begun to react or mix, and the values include that. These atoms have lost at least half of their shortest bonds to their own crystal, and are bonded to the other: 1 Se of PbSe (from Pb to Si).", "Alone, the slab of SiO₂ has rearranged, moving an atom of O by 2.5 Å, much as in the joined cell. Its bare levels are that slab's, and the work is measured against it.", "The comparison with measurements had no search of the whole zone, and took every spin–orbit shift from r²SCAN, so it doesn't test how the edges of PbSe are found here.", "Another pair of endings ties with the first, in this ranking or in the potential's alone, so its values could have come first."], "why_null": "Values of bare_ionisation_energy_eV, bare_electron_affinity_eV, work_of_separation_J_per_m2, interface_dipole_eV and other_endings that aren't known to be sound are left out."}, "run_times": ["structure search with the learned potential PET-MAD and D3 (212 atoms): 767 s on 16 vCPUs (AMD EPYC).", "r²SCAN+rVV10 potentials and edges of a bulk crystal in our DFT code, 2 runs (2 to 12 atoms): 4 s each on 16 vCPUs (AMD EPYC).", "HSE06 band edges of a bulk crystal in our DFT code, 2 runs (2 to 12 atoms): 6 to 8 s each on 16 vCPUs (AMD EPYC).", "r²SCAN+rVV10 relaxation of a slab in our DFT code, 5 runs (80 to 212 atoms): 76 to 1,123 s each on 16 vCPUs (AMD EPYC, Intel Xeon).", "r²SCAN+rVV10 single point of a slab in our DFT code, 5 runs (80 to 212 atoms): 35 to 320 s each on 16 vCPUs (Intel Xeon).", "HSE06 band edges of SiO₂, at listed points and over the zone, in our DFT code (12 atoms): 13 s on 16 vCPUs (AMD EPYC).", "HSE06 band edges of PbSe, at listed points and over the zone, in our DFT code (2 atoms): 9 s on 16 vCPUs (Intel Xeon).", "HSE06 band edges of PbSe over the zone, without and with spin–orbit coupling, each started from r²SCAN, in our DFT code (2 atoms): 41 s on 16 vCPUs (Intel Xeon)."]}